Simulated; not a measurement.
{"series": "H at the grain boundaries of Co (hcp)", "what_changes": "the boundary", "about": "These values are gathered from the members' own records, and the series may have further members that aren't given here. A pair of members is compared in the methods that have both. The methods disagree on it if two put it in opposite orders, each by more than any stated margin, and it's otherwise too close to tell if one is within that margin. Signs are counted likewise. A percentage is null where the mean size is within the margin. Agreement between methods doesn't show that they're right.", "quantities": [{"quantity": "segregation energy, in eV: the guest's lowest form at the boundary less its lowest in the bulk, so negative where it's bound", "methods_and_checks": ["In our tests on 14 cases in metals, twice the area moved the lowest segregation energy by 0.04 eV on average (6% of the mean size, and at most 0.20 eV), and the change in the work of separation by 0.05 eV on average (5% of the mean size, and at most 0.39 eV). Harder searches on other potentials found a form over 0.05 eV lower, in the bulk or at the boundary, in none of 40 random cases, and on the faces in 1 of 40. This sort missed its lab check, of segregation energies in metals. Differences between guests' enthalpies in one metal were off by 0.43 eV, or 139% of their measured size. The median of three of our higher-energy boundaries stood for a polycrystal. Ours is the lowest site's energy at 0 K, while a measurement is made hot, and averages over many sites."], "members": [{"member": "(10-12)[1-210] symmetric tilt boundary"}, {"member": "(11-22)[1-100] symmetric tilt boundary"}, {"member": "Σ7 (21-30)[0001] symmetric tilt boundary"}]}, {"quantity": "change in the ideal work of separation, in eV for each guest, when the boundary is parted into two free faces, with the guest in its lowest form on or just under either face", "methods_and_checks": ["In our tests on 14 cases in metals, twice the area moved the lowest segregation energy by 0.04 eV on average (6% of the mean size, and at most 0.20 eV), and the change in the work of separation by 0.05 eV on average (5% of the mean size, and at most 0.39 eV). Harder searches on other potentials found a form over 0.05 eV lower, in the bulk or at the boundary, in none of 40 random cases, and on the faces in 1 of 40. This sort passed its lab check, of the sign of a guest's effect on cohesion in metals. Most of those measurements are loose, and the size of the change is unchecked."], "members": [{"member": "(10-12)[1-210] symmetric tilt boundary"}, {"member": "(11-22)[1-100] symmetric tilt boundary"}, {"member": "Σ7 (21-30)[0001] symmetric tilt boundary"}]}]}